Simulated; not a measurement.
{"formula": "YPd2Ag3", "space_group": "P6/mmm", "property": "Bader charges", "method": {"name": "r²SCAN, with Bader's analysis of the density", "program": "our DFT code", "known_error": "In our tests on over 100 crystals, our DFT code's and VASP's mean charges of an element differed by 0.01 e in the median, and by about 0.3 e at most, in perchlorates, where our DFT code's match a calculation with all the electrons."}, "notes": ["A Bader charge is not an oxidation state: in a salt it's usually smaller, and in an alloy it also counts how the atoms share the space.", "Our own script averages the atoms' charges, and gives any maximum of the density on a bond between two like atoms of a non-metal or metalloid to those atoms.", "Electrons between the atoms, as in an electride, count as an atom's unless the density has a maximum there."], "values": {"mean_charges_e": {"Y": 1.83, "Pd": -0.62, "Ag": -0.2}, "mean_basin_volumes_Å3": {"Y": 17.2, "Pd": 19.9, "Ag": 19.2}}, "structure": {"cell": {"a": 5.352, "c": 4.614}, "sites": [["Y", "1a", 0, 0, 0], ["Pd", "2c", "1/3", "2/3", 0], ["Ag", "3g", 0.5, 0, 0.5]], "relaxed_in": "r²SCAN", "starting_structure": "a guess, made by putting other elements into a known structure and scaling its cell"}, "ground_state": {"method": "r²SCAN", "program": "our DFT code", "energy_above_hull_meV_per_atom": 130, "magnetic_order": "none"}, "run_times": {"this_property": ["Our DFT code, r²SCAN single point with Bader charges (6 atoms, 891 k-points): 15 s on 4 vCPUs (AMD EPYC)."]}}